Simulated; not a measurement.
{"formula": "V5MoSb2", "space_group": "P-4m2", "property": "Bader charges", "method": {"name": "r²SCAN, with Bader's analysis of the density", "program": "our DFT code", "known_error": "In our tests on over 100 crystals, our DFT code's and VASP's mean charges of an element differed by 0.01 e in the median, and by about 0.3 e at most, in perchlorates, where our DFT code's match a calculation with all the electrons."}, "notes": ["Sites are numbered by element in the order of the structure's list, and are given only where an element's atoms differ by 0.05 e or more.", "A Bader charge is not an oxidation state: in a salt it's usually smaller, and in an alloy it also counts how the atoms share the space.", "Our own script averages the atoms' charges, and gives any maximum of the density on a bond between two like atoms of a non-metal or metalloid to those atoms.", "Electrons between the atoms, as in an electride, count as an atom's unless the density has a maximum there.", "The values leave out spin–orbit coupling."], "values": {"mean_charges_e": {"V": 0.56, "Mo": -0.39, "Sb": -1.2}, "charges_of_unlike_sites_e": {"V1": 0.68, "V2": 0.53}, "mean_basin_volumes_Å3": {"V": 11.8, "Mo": 17.5, "Sb": 21.8}}, "structure": {"cell": {"a": 4.923, "c": 4.959}, "sites": [["V", "1a", 0, 0, 0], ["V", "4k", 0.2488, 0.5, 0.2561], ["Mo", "1d", 0, 0, 0.5], ["Sb", "2g", 0, 0.5, 0.7615]], "relaxed_in": "r²SCAN", "starting_structure": "a guess, made by putting other elements into another crystal's structure, and relaxing or resizing it with learned potentials"}, "ground_state": {"method": "r²SCAN", "program": "our DFT code", "energy_above_hull_meV_per_atom": 1, "magnetic_order": "none"}, "run_times": {"this_property": ["Our DFT code, r²SCAN single point with Bader charges (8 atoms, 686 k-points): 33 s on 4 vCPUs (AMD EPYC)."]}}